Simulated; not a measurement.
{"series": "Ordered monolayers: R = 1H,1H,2H,2H-perfluorodecyl; Si(110), with one H on each top Si atom; 2.39 molecules per nm²", "what_changes": "the head", "about": "These values are gathered from the members' own records, and the series may have further members that aren't given here. A pair of members is compared in the methods that have both. The methods disagree on it if two put it in opposite orders, each by more than any stated margin, and it's otherwise too close to tell if one is within that margin. Signs are counted likewise. A percentage is null where the mean size is within the margin. Agreement between methods doesn't show that they're right.", "quantities": [{"quantity": "the energy of the equation, per molecule, in eV", "methods_and_checks": ["Plane-wave PAW DFT in VASP 6.6.1, at 0 K with no vibrations. rev-vdW-DF2 relaxed the structures, and r²SCAN+rVV10, optB88-vdW and BEEF-vdW are single points on those. These calculations missed our marks against measured monolayers, as their changes of work function are off by 69 to 87%, mostly too negative, and their energies are unchecked. A second, harder search of 55 random layers found a packing over 0.1 eV lower for 3 of them, by up to 0.3 eV (16%). It moved their changes of work function, which depend strongly on the packing, by about 0.14 eV (12%) on average, and by up to 1.6 eV."], "members": [{"member": "Si–H* + R–CH=CH₂ → Si–CH₂CH₂R*", "rev-vdW-DF2": -2.05, "r²SCAN+rVV10": -2.23, "optB88-vdW": -2.52, "BEEF-vdW": -1.99}, {"member": "Si–H* + R–C≡CH → Si–CH=CHR*", "rev-vdW-DF2": -2.67, "r²SCAN+rVV10": -2.82, "optB88-vdW": -3.11, "BEEF-vdW": -2.7}], "agreement": {"margin": 0.1, "all methods": {"on_each_member's_sign": {"agree": 2, "disagree": 0}, "on_each_pair's_order": {"agree": 1, "disagree": 0}}, "r²SCAN+rVV10 against rev-vdW-DF2": {"on_each_member's_sign": {"agree": 2, "disagree": 0}, "on_each_pair's_order": {"agree": 1, "disagree": 0}, "mean_difference": -0.165, "mean_absolute_difference_as_percent_of_the_mean_size": 7.0, "mean_absolute_difference_in_changes_between_members_as_percent_of_their_mean_size": 4.8}, "optB88-vdW against rev-vdW-DF2": {"on_each_member's_sign": {"agree": 2, "disagree": 0}, "on_each_pair's_order": {"agree": 1, "disagree": 0}, "mean_difference": -0.455, "mean_absolute_difference_as_percent_of_the_mean_size": 19.3, "mean_absolute_difference_in_changes_between_members_as_percent_of_their_mean_size": 4.8}, "BEEF-vdW against rev-vdW-DF2": {"on_each_member's_sign": {"agree": 2, "disagree": 0}, "on_each_pair's_order": {"agree": 1, "disagree": 0}, "mean_difference": 0.015, "mean_absolute_difference_as_percent_of_the_mean_size": 1.9, "mean_absolute_difference_in_changes_between_members_as_percent_of_their_mean_size": 14.5}}}, {"quantity": "the change of work function, in eV", "methods_and_checks": ["Plane-wave PAW DFT in VASP 6.6.1, at 0 K with no vibrations. rev-vdW-DF2 relaxed the structures, and r²SCAN+rVV10, optB88-vdW and BEEF-vdW are single points on those. These calculations missed our marks against measured monolayers, as their changes of work function are off by 69 to 87%, mostly too negative, and their energies are unchecked. A second, harder search of 55 random layers found a packing over 0.1 eV lower for 3 of them, by up to 0.3 eV (16%). It moved their changes of work function, which depend strongly on the packing, by about 0.14 eV (12%) on average, and by up to 1.6 eV."], "members": [{"member": "Si–H* + R–CH=CH₂ → Si–CH₂CH₂R*", "rev-vdW-DF2": -0.24, "r²SCAN+rVV10": -0.22, "optB88-vdW": -0.24, "BEEF-vdW": -0.23}, {"member": "Si–H* + R–C≡CH → Si–CH=CHR*", "rev-vdW-DF2": 0.54, "r²SCAN+rVV10": 0.53, "optB88-vdW": 0.55, "BEEF-vdW": 0.55}], "agreement": {"margin": 0.3, "all methods": {"on_each_member's_sign": {"agree": 1, "disagree": 0, "too_close_to_tell": 1}, "on_each_pair's_order": {"agree": 1, "disagree": 0}}, "r²SCAN+rVV10 against rev-vdW-DF2": {"on_each_member's_sign": {"agree": 1, "disagree": 0, "too_close_to_tell": 1}, "on_each_pair's_order": {"agree": 1, "disagree": 0}, "mean_difference": 0.005, "mean_absolute_difference_as_percent_of_the_mean_size": 3.8, "mean_absolute_difference_in_changes_between_members_as_percent_of_their_mean_size": 3.8}, "optB88-vdW against rev-vdW-DF2": {"on_each_member's_sign": {"agree": 1, "disagree": 0, "too_close_to_tell": 1}, "on_each_pair's_order": {"agree": 1, "disagree": 0}, "mean_difference": 0.005, "mean_absolute_difference_as_percent_of_the_mean_size": 1.3, "mean_absolute_difference_in_changes_between_members_as_percent_of_their_mean_size": 1.3}, "BEEF-vdW against rev-vdW-DF2": {"on_each_member's_sign": {"agree": 1, "disagree": 0, "too_close_to_tell": 1}, "on_each_pair's_order": {"agree": 1, "disagree": 0}, "mean_difference": 0.01, "mean_absolute_difference_as_percent_of_the_mean_size": 2.6, "mean_absolute_difference_in_changes_between_members_as_percent_of_their_mean_size": 0.0}}}]}